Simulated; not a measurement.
{"property": "local vibrational modes of a defect", "host": "4H-SiC", "formula": "SiC", "defect": "Cl on a site of C paired with Ti on a site of Si", "symbol": "Cl_C–Ti_Si", "charge": "-1", "space_group_of_the_host": "P6_3mc", "series": ["Local modes of Cl on a site of C paired with another defect, in 4H-SiC", "Local modes of Cl_C–Ti_Si in 4H-SiC, by charge", "Local modes of Cl_C–Ti_Si(-1) across hosts"], "method": "Every value is calculated by DFT, and not measured, in the plane-wave PAW program VASP 6.6.1, and is in the meta-GGA r²SCAN unless it's under another method's name. The cell has 96 sites, on the lattice of r²SCAN in our DFT code, with one mean-value k-point, a cutoff of 500 eV and the PAW files C_GW_new, Cl_GW, Si and Ti_sv_GW. Its charge has a uniform background, and its forces no correction for that. Each run began with a rough one in PBEsol, from neutral atoms, whose mismatch in charge can set off a BRMIX warning there. The form and spin that it starts from were the lowest at this charge in HSE06, in a search of many sites, shapes and spins in our DFT code, on an earlier build, in which this charge is stable for some Fermi levels. That leaves out states whose carrier spreads into the host's bands. Such a search misses a lower form in about 4% of cases. r²SCAN relaxed that start, and moved the light atom (Cl#1) by ±0.02 Å along three axes. The other force constants began as the perfect supercell's in r²SCAN, with guessed springs for new bonds. Those that a local mode needs were then calculated, by further moves along it, until at least 95% of it lay along calculated moves. That analysis is by our own code. To compare methods, the screened hybrid HSE06 and the GGAs PBEsol and RPBE were each set to relax the defect in that cell, and to move one light atom there along its stiffest axis. All keep that one lattice. Each method's own would change its values. There is no dispersion term, spin–orbit coupling, temperature or zero-point expansion of the lattice.", "lab_check": "For modes of heavier atoms, r²SCAN passed a check against 45 measured lines in semiconductors, with none in an oxide. It found no mode for one. Its harmonic values of the rest were 2.0% off on average and 9% at worst, and its changes between defects in one host were 8% off, with the right sign in 269 of the 270 that were over 3%. HSE06 was about 2% off, and PBEsol and RPBE 3 to 4% too low. Over both H and heavier atoms, 45 isotope shifts were 4.6% off. Most of the measured lines were read in abstracts, reviews and tables, and no mode in a gap of the host's bands was among them.", "known_error": "In 95 defects in oxides, nitrides and other crystals with wide gaps, a cell of about twice this size changed local modes by 0.5% on average and 2.6% at most, but for one that relaxed otherwise. A 2×2×2 k-mesh changed those of about 120 defects by 0.2% on average and 3% at most. Harder PAW files at 950 eV changed 115 defects' modes by 0.5% on average and 7% at most. Moving every atom changed three defects' by at most 0.2%. A mode near a band's edge can count as local in one cell and not in another, and one can be missed if it's weakly localised, above all in a gap, or if it lies mostly on a displaced neighbour. Under 1,000 cm⁻¹ HSE06's values, which come from its forces, are now and then rough. ", "definitions": "A local mode here lies outside the perfect crystal's phonon bands (over 1% above their top, or in a gap and 2.5% clear of them), and has at least 30% of its kinetic energy on the light atoms and their neighbours. The defect's other atoms may have modes of their own, which are given apart, and only where they were calculated and lie over 2% above the bands. The point group is that of the atoms within about 3 Å of the defect, to 0.05 Å. Modes that it makes degenerate are given as one, at their mean, since the cell's shape and its k-points can split them, and can lower the point group too. Wavenumbers are harmonic unless they're called anharmonic, and are for each element's commonest isotope. Whether a mode shows in infrared absorption or Raman scattering isn't calculated. A light atom's force constants and own wavenumbers are with every other atom held, along its three principal axes, and aren't lines of a spectrum. Its quartiles are those of the wavenumbers among which its kinetic energy along that axis is shared once all atoms move. Inside the host's bands these are rough, since they rest mostly on the perfect crystal's force constants, and are no sharp lines. A small v is a vacancy.", "notes": ["In the search another spin lay within about 0.1 eV, so its spin is undecided.", "PBEsol has no values, as by our test it relaxed to another structure, or put the unpaired electrons elsewhere.", "RPBE has no values, as by our test it relaxed to another structure, or put the unpaired electrons elsewhere."], "structure_in_r²SCAN": {"shape": "One Cl lies on a 4-fold site of C, with 3 Si at 2.24 to 2.65 Å and 1 Ti at 2.37 Å. One Ti lies 0.62 Å from a 4-fold site of Si, with 4 C at 2.04 to 2.45 Å and 1 Cl at 2.37 Å. Those two atoms are 2.37 Å apart. Of the host's other atoms, these have drawn together: Si–Si from 3.08 to 2.48 Å and Si–Si from 3.08 to 2.48 Å.", "point_group": "Cs", "atoms_Å": {"Cl#1": "0.000 0.000 0.000", "Si#2": "0.020 2.077 0.850", "Si#3": "-1.790 -1.059 0.846", "Ti#4": "0.002 -0.008 -2.370", "Si#5": "2.132 -1.236 0.961"}, "largest_force_left_eV/Å": 0.004}, "electrons_in_r²SCAN": {"net_spin_μB": 2, "moments_in_the_atoms'_spheres_μB": {"Ti#4": 0.96}, "least_gap_within_one_spin_at_the_k_point_eV": 0.65, "energies_of_other_net_spins_above_it_unrelaxed_eV": {"0 μB, with every electron paired (opposed spins weren't tried, and may lie lower)": 0.51, "4 μB": 0.67}}, "top_of_the_host's_phonon_bands_in_r²SCAN": "956 cm⁻¹, from the force constants of a perfect cell of 160 sites. Those lack the long-range field of the longest longitudinal optical waves, which may lie higher, or in a gap. Without that field a gap among the optical bands can also close, and a mode in it then isn't listed.", "local_modes": "In r²SCAN none was found about Cl#1, whose motion is shared among the host's own modes, or only weakly localised.", "light_atoms_in_r²SCAN": [{"atom": "Cl#1", "neighbours_Å": {"Si#2": 2.244, "Si#3": 2.246, "Ti#4": 2.37, "Si#5": 2.646}, "principal_axes": [{"axis": "-0.36 0.27 0.89", "force_constant_eV/Å²": 11.2, "own_wavenumber_cm⁻¹": 295, "quartiles_cm⁻¹": [200, 300, 330]}, {"axis": "0.50 0.87 -0.06", "force_constant_eV/Å²": 10.4, "own_wavenumber_cm⁻¹": 284, "quartiles_cm⁻¹": [240, 260, 310]}, {"axis": "0.79 -0.42 0.44", "force_constant_eV/Å²": 8.11, "own_wavenumber_cm⁻¹": 251, "quartiles_cm⁻¹": [200, 240, 270]}]}], "own_wavenumber_of_Cl#1_along_its_stiffest_axis": {"by_method_cm⁻¹": {"r²SCAN": 295, "HSE06": 304}, "methods'_range_as_%_of_their_mean": 3.0}, "bonds_by_method_Å": {"mean from Cl#1 to Si#2 and Si#3": {"r²SCAN": 2.245, "HSE06": 2.236}}, "host_crystal": {"primitive_cell_Å": ["3.0779 0.0000 0.0000", "-1.5390 2.6655 0.0000", "0.0000 0.0000 10.0772"], "supercell_matrices": {"96 sites": [[4, 2, 0], [-2, 2, 0], [1, 2, 1]]}}, "run_times": ["r²SCAN relaxation, force constants and local modes, in VASP, in the small cell (96 atoms): 1,342 s on 16 vCPUs (AMD EPYC).", "HSE06 relaxation and displacements, in VASP, in the small cell (96 atoms): 4,278 s on 32 vCPUs (Intel Xeon).", "PBEsol relaxation and displacements, in VASP, in the small cell (96 atoms): 926 s on 16 vCPUs (AMD EPYC).", "RPBE relaxation and displacements, in VASP, in the small cell (96 atoms): 1,098 s on 16 vCPUs (Intel Xeon).", "r²SCAN single point at another spin, in VASP, in the small cell, 2 runs (96 atoms): 126 to 146 s each on 16 vCPUs (AMD EPYC, Intel Xeon)."]}